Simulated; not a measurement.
{"material": "I4/mmm HfH₂(101) on Fm-3m CeO₂(111)", "family": "metals on semiconductors and insulators", "design": {"substrate": "CeO2", "film": "HfH2", "fit": 1}, "method": "One abrupt interface between two stoichiometric slabs in vacuum, at 0 K, with the film strained to the substrate. Indices are on the axes of each space group's standard setting. Each crystal was relaxed beforehand in r²SCAN+rVV10 in VASP. The learned potential PET-MAD ranked its faces and endings, and with D3 chose the arrangement, and but for magnetic metals and some other magnets set the film's thinning and inner displacements and each slab's far face, which DFT holds as they are. r²SCAN+rVV10 in our DFT code (PAW, 480 eV, dipole correction) relaxed up to 6 Å on each side of the interface, and the same atoms of each slab alone, for up to three pairs of endings. The values are those of the pair with the highest work of separation less the cost of its two cuts, which is the potential's less what the bare slabs gain in DFT. Band edges are those of the unstrained bulk crystals in HSE06, plus any spin–orbit shift from r²SCAN in VASP, lined up by the atoms' potentials in each slab's middle, and followed to the interface along any field there.", "check_against_measurements": {"summary": "The barriers were compared with published measurements on 249 pairs, whatever face was measured and with a pair's two barriers related by its measured gap, and were 0.45 eV off for electrons and 0.53 for holes (root mean square), with the largest misses on wide gaps. Their differences between two substrates under one metal beat predicting none, though for electrons only narrowly without the gaps of over 5 eV, but those between two metals on one substrate didn't: they were 0.44 eV off against 0.38, though 70% of those measured at 0.2 eV or more had the right sign. The works were compared with those of 62 pairs, mostly from liquid drops on ceramics or glass and then raised by 28% (the median by which the solid metals' calculated surface energies exceed their liquids' measured surface tensions), and were 0.76 J/m² too high on average, most of all on nitrides, SiC and diamond, and their differences were worse than predicting none (1.04 against 0.54 J/m²). The dipole is unchecked. Where two metals' barriers were calculated to differ by 0.65 eV or more, the measured difference was typically a third of that, so a ranking of metals is the calculation's, and may not hold in real contacts. The 25 electron barriers that were calculated at 0.6 eV or less, with 1.5 eV or more for holes, were 0.5 eV too low on average. About a fifth of the library was added after this comparison: most of its magnets, ordered alloys and semimetals, every crystal of over 24 atoms, and those with Pr, Nd or a noble gas. Eleven electron barriers with those metals, seven of them Cr's, were then 0.77 eV off, or 0.43 without Cr on BN, which was 2.2 eV too low. Three more were stopped unfinished.", "properties": {"electron barrier": {"bar": "missed, with an error in a change of substrate of 0.63 eV, against a bar of 0.40 and 1.31 for predicting no change", "least_change_taken_as_resolved": "0.65 eV"}, "hole barrier": {"bar": "missed, with an error in a change of substrate of 0.80 eV, against a bar of 0.40 and 1.71 for predicting no change", "least_change_taken_as_resolved": "0.8 eV"}}, "failed": {"a barrier's change between two metals on one substrate": "an error of 0.44 eV, against a bar of 0.40 and 0.38 for predicting no change", "work of separation": "an error in a change of 1.04 J/m², against a bar of 0.45 and 0.54 for predicting no change"}}, "known_limit": "Against measurements of liquid metals on crystals with a gap, this method's works of separation did worse than predicting no change. They are those of ideal, clean faces, and can be many times the measured ones, above all on diamond, SiC and nitrides.", "warnings": ["Nothing tests how far the two crystals would react in time, or whether this interface could be grown. Other faces, endings or oxygen contents can give very different values."], "caution": "Some of these results are doubtful; see the notes after them.", "substrate": {"formula": "CeO2", "space_group": "Fm-3m", "lattice_lengths_A": [5.422, 5.422, 5.422], "face": "(111)", "cells_in_the_ending": 1, "outer_planes_before_relaxing": "O, Ce at 0.8 Å, O at 1.6 Å", "on_the_relaxed_bare_face": "each element's outermost atom lies at a depth of 0.0 Å for O and 0.8 Å for Ce", "hse06_gap_eV": 3.48, "r2scan_rvv10_gap_without_spin_orbit_coupling_eV": 2.23, "spin_orbit_coupling_included": true, "bare_ionisation_energy_eV": 7.22, "bare_electron_affinity_eV": 3.74}, "film": {"formula": "HfH2", "space_group": "I4/mmm", "lattice_lengths_A": [3.45, 3.45, 4.309], "face": "(101)", "cells_in_the_ending": 1, "outer_planes_before_relaxing": "H, Hf at 0.7 Å, H at 1.3 Å, H at 2.7 Å", "on_the_relaxed_bare_face": "each element's outermost atom lies at a depth of 0.0 Å for H and 0.8 Å for Hf", "note": "The lattice lengths are the unstrained crystal's, and the bare levels the strained film's.", "bare_work_function_eV": 3.79}, "fit": "4 cells of HfH₂(101) on 3 of CeO₂(111), with [1-1-1] along [1-21], in 38.2 Å² and 102 atoms; the film is strained by +4.2% and −3.8% in the plane and −0.1% along its normal", "values": {"electron_barrier_eV": 0.69, "hole_barrier_eV": 2.78, "work_of_separation_J_per_m2": 1.93, "shortest_distance_across_A": 2.04, "interface_dipole_eV": -0.65}, "standard_errors": {"electron_barrier_eV": 0.2, "hole_barrier_eV": 0.2, "interface_dipole_eV": 0.2}, "definitions": {"electron_barrier_eV": "The substrate's conduction edge less the Fermi level.", "hole_barrier_eV": "The Fermi level less the substrate's valence edge.", "work_of_separation_J_per_m2": "The energy to part the interface into two relaxed slabs, with the film still strained.", "shortest_distance_across_A": "The shortest distance between an atom of the substrate and one of the film.", "interface_dipole_eV": "How far joining raises the film's levels against the substrate's, from where a common vacuum level puts them.", "standard_errors": "Rough allowances for tied endings, a field in a slab, charge in r²SCAN's bands or a semimetal's gap on the k-mesh. They aren't statistical, and leave out the method's own error."}, "search": ["the learned potential PET-MAD, with D3's dispersion, relaxed 32 placings, and has a work of separation of 2.42 J/m² for this one", "CeO₂ ends, before relaxing and in one cell of its face, in O, Ce at 0.8 Å, O at 1.6 Å", "HfH₂ ends, before relaxing and in one cell of its face, in H, Hf at 0.7 Å, H at 1.3 Å, H at 2.7 Å"], "other_endings": [], "bonding": "shortest distance across 2.04 Å (Hf–O, the film's atom first); contacts within 1.17 times their covalent radii and 0.7 Å of both atoms' shortest: Hf–O 13.1 per nm² at 2.04–2.22 Å, H–Ce 5.2 per nm² at 2.39–2.63 Å", "structure": {"cell_A": [[0.0, 6.641, 0.0], [-5.751, -3.32, 0.0], [0.0, 0.0, 43.2]], "symbols": "O Ce O O Ce O O Ce O O Ce O O Ce O O Ce O O Ce O O Ce O O Ce O O Ce O O Ce O O Ce O O Ce O O Ce O O Ce O O Ce O O Ce O O Ce O H Hf H H Hf H H Hf H H Hf H H Hf H H Hf H H Hf H H Hf H H Hf H H Hf H H Hf H H Hf H H Hf H H Hf H H Hf H H Hf H", "substrate_atoms": 54, "positions_from_the_learned_potential_A": [[-3.83, 0.0, 7.31], [-1.92, 1.11, 8.06], [-3.83, 2.21, 8.86], [-1.92, 1.11, 10.38], [-3.84, 2.22, 11.18], [-3.83, -0.0, 11.95], [-3.83, 2.21, 13.52], [-3.83, 0.0, 14.3], [-1.92, 1.11, 15.08], [-3.83, 0.0, 16.65], [-1.92, 1.11, 17.43], [-3.83, 2.21, 18.21], [-1.92, 1.1, 19.86], [-3.83, 2.2, 20.52], [-3.92, -0.04, 21.45], [-3.74, 2.07, 23.11], [-3.89, -0.08, 23.7], [-2.01, 0.41, 25.82], [-5.75, 3.32, 7.31], [-3.83, 4.43, 8.06], [-5.75, -1.11, 8.86], [-3.83, -2.21, 10.38], [-0.0, 2.22, 11.18], [-5.75, 3.32, 11.95], [0.0, 2.21, 13.52], [-0.0, 0.0, 14.3], [-3.83, 4.43, 15.08], [-0.0, 0.0, 16.65], [-3.83, -2.21, 17.43], [0.0, 2.21, 18.21], [-3.83, 4.43, 19.81], [-5.75, -1.1, 20.51], [-5.68, 3.31, 21.43], [-0.06, 2.18, 23.2], [-5.64, 3.28, 23.62], [-3.7, 4.27, 24.69], [-1.91, 3.32, 7.31], [-5.75, 1.11, 8.06], [-1.92, 5.54, 8.86], [-5.75, 1.11, 10.38], [-1.92, -1.1, 11.18], [-1.92, 3.32, 11.95], [-1.92, 5.53, 13.52], [-1.92, 3.32, 14.3], [-5.75, 1.11, 15.08], [-1.92, 3.32, 16.65], [0.0, 4.43, 17.43], [-1.92, 5.53, 18.21], [-0.0, 4.43, 19.82], [-1.93, -1.1, 20.52], [-1.91, 3.37, 21.44], [-1.97, -0.96, 22.99], [-1.9, 3.46, 23.64], [-0.29, 4.69, 24.78], [-2.57, 5.03, 35.89], [-3.53, 0.05, 35.1], [-1.63, 3.39, 34.42], [-3.64, 0.22, 33.08], [-1.74, 3.56, 32.34], [-2.7, -1.4, 31.68], [-1.78, 3.64, 30.32], [-2.73, -1.36, 29.63], [-3.71, 0.33, 29.09], [-2.66, -1.36, 27.57], [-3.74, 3.76, 26.73], [-1.79, 3.49, 26.19], [-2.57, 1.71, 35.89], [-3.53, 3.37, 35.1], [-1.63, 0.07, 34.42], [-3.64, 3.54, 33.08], [-1.74, 0.24, 32.34], [-2.7, 1.92, 31.68], [-1.78, 0.31, 30.32], [-2.74, 2.01, 29.66], [-3.7, 3.65, 28.93], [-2.73, 2.1, 27.65], [-3.62, 0.38, 27.15], [-5.55, -2.93, 25.94], [-5.44, 3.37, 35.89], [-0.66, 1.71, 35.1], [-4.5, 1.73, 34.42], [-0.76, 1.88, 33.08], [-4.61, 1.9, 32.34], [-5.58, -3.06, 31.68], [-4.66, 1.98, 30.32], [-5.62, -3.01, 29.63], [-0.82, 2.0, 28.96], [-5.62, -3.05, 27.71], [-0.77, 5.32, 26.69], [-4.45, 1.94, 26.32], [-5.44, 0.05, 35.89], [-0.66, 5.03, 35.1], [-4.5, -1.59, 34.42], [-0.76, 5.2, 33.08], [-4.61, -1.42, 32.34], [-5.58, 0.26, 31.68], [-4.66, -1.34, 30.31], [-5.64, 0.34, 29.65], [-0.82, 5.29, 28.91], [-5.64, 0.36, 27.59], [-0.85, 1.91, 26.95], [-4.69, -1.02, 26.26]], "relaxed_positions_A": [[-3.83, 0.0, 7.31], [-1.92, 1.11, 8.06], [-3.83, 2.21, 8.86], [-1.92, 1.11, 10.38], [-3.84, 2.22, 11.18], [-3.83, -0.0, 11.95], [-3.83, 2.21, 13.52], [-3.83, 0.0, 14.3], [-1.92, 1.11, 15.08], [-3.83, 0.0, 16.65], [-1.92, 1.11, 17.43], [-3.83, 2.21, 18.21], [-1.93, 1.1, 19.84], [-3.84, 2.2, 20.53], [-3.94, -0.04, 21.47], [-3.74, 2.1, 23.12], [-3.91, -0.05, 23.73], [-1.98, 0.36, 25.95], [-5.75, 3.32, 7.31], [-3.83, 4.43, 8.06], [-5.75, -1.11, 8.86], [-3.83, -2.21, 10.38], [-0.0, 2.22, 11.18], [-5.75, 3.32, 11.95], [0.0, 2.21, 13.52], [0.0, 0.0, 14.3], [-3.83, 4.43, 15.08], [0.0, 0.0, 16.65], [-3.83, -2.21, 17.43], [0.0, 2.21, 18.21], [-3.83, 4.43, 19.8], [-5.75, -1.09, 20.51], [-5.69, 3.33, 21.42], [-0.08, 2.2, 23.26], [-5.64, 3.29, 23.61], [-3.71, 4.25, 24.74], [-1.91, 3.32, 7.31], [-5.75, 1.11, 8.06], [-1.92, 5.54, 8.86], [-5.75, 1.11, 10.38], [-1.92, -1.1, 11.18], [-1.92, 3.32, 11.95], [-1.92, 5.53, 13.52], [-1.92, 3.32, 14.3], [-5.75, 1.11, 15.08], [-1.92, 3.32, 16.65], [0.0, 4.43, 17.43], [-1.92, 5.53, 18.21], [-0.0, 4.44, 19.8], [-1.94, -1.09, 20.53], [-1.91, 3.37, 21.42], [-1.96, -0.94, 23.01], [-1.92, 3.49, 23.62], [-0.29, 4.7, 24.82], [-2.49, 4.91, 35.99], [-3.46, -0.07, 35.2], [-1.55, 3.27, 34.51], [-3.56, 0.1, 33.18], [-1.66, 3.44, 32.44], [-2.63, -1.52, 31.78], [-1.75, 3.6, 30.4], [-2.71, -1.38, 29.7], [-3.69, 0.3, 29.18], [-2.68, -1.38, 27.64], [-3.77, 3.76, 26.74], [-1.8, 3.51, 26.25], [-2.49, 1.59, 35.99], [-3.46, 3.26, 35.2], [-1.55, -0.05, 34.51], [-3.56, 3.42, 33.18], [-1.66, 0.12, 32.44], [-2.63, 1.8, 31.78], [-1.74, 0.27, 30.41], [-2.71, 1.98, 29.72], [-3.68, 3.64, 28.99], [-2.75, 2.12, 27.7], [-3.62, 0.37, 27.24], [-5.55, -2.92, 25.97], [-5.37, 3.25, 35.99], [-0.58, 1.6, 35.2], [-4.43, 1.61, 34.51], [-0.69, 1.76, 33.18], [-4.54, 1.78, 32.44], [-5.51, -3.18, 31.78], [-4.62, 1.95, 30.41], [-5.59, -3.03, 29.7], [-0.79, 1.98, 29.04], [-5.64, -3.05, 27.77], [-0.77, 5.31, 26.71], [-4.36, 1.91, 26.28], [-5.37, -0.07, 35.99], [-0.58, 4.92, 35.2], [-4.43, -1.71, 34.51], [-0.69, 5.08, 33.18], [-4.54, -1.54, 32.44], [-5.51, 0.14, 31.78], [-4.63, -1.39, 30.4], [-5.62, 0.32, 29.72], [-0.81, 5.28, 28.99], [-5.64, 0.34, 27.64], [-0.87, 1.91, 27.03], [-4.69, -1.01, 26.32]], "largest_force_eV_per_A": 0.044}, "notes_on_the_results": {"warnings": ["The Fermi level has reached r²SCAN's own conduction band, whose carriers hold it back, so the barriers are less sure. The edges are read just behind the relaxed atoms.", "The joined cell has rearranged, moving an atom of O in CeO₂ by 1.7 Å and an atom of H in HfH₂ by 2.2 Å, and another search could end elsewhere.", "The crystals have begun to react or mix, and the values include that. These atoms have lost at least half of their shortest bonds to their own crystal, and are bonded to the other: 1 O of CeO₂ (from Ce to Hf)."]}, "run_times": ["structure search with the learned potential PET-MAD and D3 (102 atoms): 279 s on 16 vCPUs (AMD EPYC).", "r²SCAN+rVV10 potentials and edges of a bulk crystal in our DFT code (3 atoms): 14 s on 16 vCPUs (AMD EPYC).", "HSE06 band edges of a bulk crystal in our DFT code (3 atoms): 74 s on 16 vCPUs (AMD EPYC).", "r²SCAN+rVV10 relaxation of a slab in our DFT code, 2 runs (54 to 102 atoms): 330 to 4,620 s each on 16 vCPUs (AMD EPYC).", "r²SCAN+rVV10 single point of a slab in our DFT code, 2 runs (54 to 102 atoms): 281 to 3,450 s each on 16 vCPUs (AMD EPYC).", "r²SCAN+rVV10 relaxation of a slab in our DFT code (48 atoms): 99 s on 16 vCPUs (AMD EPYC).", "r²SCAN+rVV10 single point of a slab in our DFT code (48 atoms): 39 s on 16 vCPUs (AMD EPYC)."]}